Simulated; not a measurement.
{"material": "amorphous Al₅₄Sr₂₉Si₁₇ oxide", "family": "silicate, aluminate and oxynitride glasses", "design": {"Al": 54, "Mg": 0, "Sr": 29, "La": 0, "Y": 0, "Sc": 0, "Ta": 0, "Ti": 0, "nitrogen": 0}, "nominal_atomic_percent": {"Al": 22.13, "Sr": 11.88, "Si": 6.97, "O": 59.02}, "method": "One small cell of this glass, which a learned potential quenched from the melt. r²SCAN in the DFT code relaxed the atoms without spin, in a cell whose volume the potential had set, and HSE06 was run on the result. A gap lies between a cell's highest filled and lowest empty levels at Γ, so tail and defect states count. The formation energy is from the elements' crystals and O₂ and N₂ molecules, with no correction. The quench is many orders of magnitude faster than any real melt's, and the glass has no hydrogen or pores, so a deposited film may be denser or lighter. This composition may crystallise or unmix when it is really melted.", "check_against_measurements": "None of these values has been checked against measurements.", "atoms_in_the_cell": {"Al": 18, "O": 48, "Si": 6, "Sr": 9}, "shows_crystalline_order": false, "formation_energy_ev_per_atom": -3.173, "r2scan_gap_ev": 4.316, "hse06_gap_ev": 5.378, "relaxation": {"converged": true, "steps": 5, "energy_change_ev": -0.057, "largest_force_left_ev_per_angstrom": 0.046}, "structure_from_the_learned_potential": {"cubic_cell_side_angstrom": 10.438, "positions_angstrom": {"Al": [[5.695, 3.327, 9.687], [5.181, 5.74, 1.449], [5.463, 3.681, 6.382], [4.157, 7.139, 7.842], [2.976, 4.781, 9.669], [4.559, 9.907, 8.857], [2.516, 2.141, 9.648], [2.679, 5.03, 6.54], [8.902, 9.729, 2.561], [7.191, 0.244, 10.272], [8.824, 9.002, 8.213], [6.51, 7.706, 9.779], [1.733, 1.765, 6.726], [0.488, 1.772, 1.597], [10.327, 0.686, 9.063], [10.289, 6.052, 5.147], [5.022, 6.467, 4.978], [10.17, 1.843, 4.236]], "O": [[1.441, 3.764, 9.712], [6.916, 4.219, 5.592], [3.029, 5.75, 8.19], [6.564, 1.838, 10.034], [9.252, 7.333, 5.779], [9.937, 3.089, 0.869], [8.173, 7.703, 9.185], [2.271, 3.378, 6.662], [8.513, 2.362, 4.587], [8.015, 9.086, 3.97], [1.454, 6.037, 5.807], [5.957, 9.423, 9.87], [4.347, 4.906, 5.774], [3.742, 0.667, 9.881], [9.695, 2.389, 8.719], [3.445, 8.576, 8.607], [7.638, 10.332, 1.494], [9.8, 8.345, 1.955], [4.783, 6.156, 3.209], [6.066, 4.339, 0.696], [6.278, 7.077, 0.968], [0.108, 9.408, 8.299], [2.416, 1.926, 1.071], [9.959, 0.676, 2.869], [0.965, 2.61, 3.196], [9.395, 4.952, 9.503], [4.954, 1.284, 1.932], [1.643, 7.117, 1.729], [1.163, 8.614, 3.998], [4.764, 10.124, 4.65], [10.432, 6.229, 3.408], [9.405, 4.62, 5.534], [8.462, 0.1, 9.06], [2.977, 0.592, 6.205], [3.969, 7.373, 6.11], [5.283, 0.051, 7.399], [1.567, 1.284, 8.429], [6.157, 3.712, 8.015], [3.577, 5.489, 0.695], [6.638, 7.235, 5.288], [7.985, 4.493, 3.143], [3.207, 9.814, 1.669], [5.703, 6.814, 8.529], [7.978, 9.288, 6.664], [0.46, 1.191, 5.665], [5.278, 2.041, 5.858], [0.385, 0.531, 0.303], [3.902, 3.271, 9.474]], "Si": [[8.195, 3.991, 4.64], [0.609, 7.662, 2.819], [10.175, 3.579, 9.741], [4.617, 0.547, 5.987], [3.686, 0.807, 1.115], [7.928, 8.253, 5.38]], "Sr": [[1.668, 8.578, 6.431], [7.096, 2.451, 2.043], [2.229, 4.955, 2.731], [8.658, 5.884, 1.289], [5.614, 9.099, 2.658], [1.624, 8.795, 0.018], [7.615, 1.519, 7.136], [7.886, 5.624, 7.634], [2.361, 0.259, 3.8]]}}, "structure_relaxed_by_dft": {"cubic_cell_side_angstrom": 10.438, "positions_angstrom": {"Al": [[5.704, 3.31, 9.691], [5.184, 5.737, 1.439], [5.463, 3.683, 6.386], [4.17, 7.157, 7.826], [2.987, 4.78, 9.648], [4.574, 9.916, 8.846], [2.524, 2.144, 9.653], [2.673, 5.034, 6.543], [8.914, 9.732, 2.573], [7.202, 0.244, 10.285], [8.817, 8.998, 8.218], [6.513, 7.702, 9.774], [1.731, 1.772, 6.745], [0.47, 1.768, 1.612], [10.326, 0.682, 9.077], [10.292, 6.044, 5.136], [5.028, 6.457, 4.97], [10.17, 1.86, 4.244]], "O": [[1.449, 3.769, 9.716], [6.922, 4.228, 5.605], [3.028, 5.774, 8.182], [6.588, 1.838, 10.041], [9.256, 7.318, 5.787], [9.948, 3.108, 0.89], [8.176, 7.693, 9.188], [2.274, 3.384, 6.682], [8.497, 2.37, 4.563], [8.03, 9.08, 3.984], [1.454, 6.041, 5.803], [5.969, 9.424, 9.861], [4.35, 4.917, 5.793], [3.754, 0.67, 9.878], [9.705, 2.393, 8.743], [3.453, 8.59, 8.594], [7.634, 10.333, 1.513], [9.802, 8.348, 1.953], [4.786, 6.128, 3.202], [6.063, 4.332, 0.693], [6.281, 7.078, 0.968], [0.105, 9.397, 8.293], [2.41, 1.9, 1.07], [9.971, 0.676, 2.89], [0.962, 2.628, 3.202], [9.404, 4.962, 9.523], [4.935, 1.264, 1.938], [1.63, 7.119, 1.699], [1.158, 8.611, 3.986], [4.763, 10.149, 4.64], [0.002, 6.227, 3.398], [9.421, 4.601, 5.504], [8.461, 0.1, 9.056], [2.98, 0.609, 6.202], [3.978, 7.393, 6.096], [5.294, 0.063, 7.382], [1.565, 1.277, 8.445], [6.168, 3.7, 8.022], [3.589, 5.48, 0.674], [6.635, 7.239, 5.266], [7.941, 4.515, 3.145], [3.197, 9.793, 1.668], [5.703, 6.805, 8.53], [7.96, 9.269, 6.673], [0.464, 1.215, 5.672], [5.277, 2.05, 5.838], [0.348, 0.516, 0.322], [3.912, 3.271, 9.459]], "Si": [[8.187, 3.998, 4.632], [0.608, 7.66, 2.807], [10.173, 3.583, 9.764], [4.612, 0.564, 5.979], [3.679, 0.785, 1.11], [7.93, 8.239, 5.386]], "Sr": [[1.665, 8.561, 6.412], [7.046, 2.464, 2.078], [2.194, 4.924, 2.675], [8.674, 5.898, 1.313], [5.61, 9.118, 2.671], [1.623, 8.791, 10.429], [7.6, 1.513, 7.145], [7.894, 5.598, 7.651], [2.365, 0.267, 3.809]]}}, "run_times": ["a learned potential's quench at 7 K/ps in LAMMPS, 4 melts to a run, 4 runs (398 to 400 atoms): 3,907 to 4,513 s each on 4 vCPUs (AMD EPYC).", "a learned potential's quench of 6 small cells in LAMMPS (81 atoms): 261 s on 4 vCPUs (AMD EPYC).", "r²SCAN relaxation, 6 runs (80 to 83 atoms): 29 to 86 s each on 16 vCPUs (AMD EPYC).", "r²SCAN single point, 6 runs (80 to 83 atoms): 8 to 12 s each on 16 vCPUs (AMD EPYC).", "HSE06 single point, 6 runs (80 to 83 atoms): 12 to 45 s each on 16 vCPUs (AMD EPYC, Intel Xeon)."]}